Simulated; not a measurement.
{"material": "F-43m TbNiSb(100) on Fm-3m ScN(100)", "family": "junctions of semiconductors and insulators", "design": {"substrate": "ScN", "film": "TbNiSb", "fit": 1}, "method": "One abrupt interface between two stoichiometric slabs in vacuum, at 0 K, with the film strained to the substrate. Indices are on the axes of each space group's standard setting. Each crystal was relaxed beforehand in r²SCAN+rVV10 in VASP. The learned potential PET-MAD ranked its faces and endings, and with D3 chose the arrangement, and but for magnetic metals and some other magnets set the film's thinning and inner displacements and each slab's far face, which DFT holds as they are. r²SCAN+rVV10 in our DFT code (PAW, 480 eV, dipole correction) relaxed up to 6 Å on each side of the interface, and the same atoms of each slab alone, for up to three pairs of endings. The values are those of the pair with the highest work of separation less the cost of its two cuts, which is the potential's less what the bare slabs gain in DFT. Band edges are those of the unstrained bulk crystals in HSE06, plus any spin–orbit shift from r²SCAN in VASP, lined up by the atoms' potentials in each slab's middle, and followed to the interface along any field there.", "check_against_measurements": {"summary": "The valence offsets were compared with published measurements on 103 pairs, whatever face was measured, and the conduction offsets on 40, many of them derived from measured gaps. They were 0.91 and 0.93 eV off (root mean square). Half of the valence offsets were within 0.38 eV, but 19 missed by over 1 eV, and the worst by 3.9 eV. Sorted afterwards, those with a face that is said to be made neutral by a partly filled plane, or with a warning of a field, did no better than predicting no change, and those with a gap of over 6 eV were about 1.2 eV off. The work and the dipole are unchecked. About a fifth of the library was added after this comparison: most of its magnets, ordered alloys and semimetals, every crystal of over 24 atoms, and those with Pr, Nd or a noble gas.", "properties": {"valence offset": {"bar": "missed, with a mean error in a change of 0.92 eV, against a bar of 0.35 and 1.76 for predicting no change", "least_change_taken_as_resolved": "0.95 eV"}, "conduction offset": {"bar": "missed, with a mean error in a change of 0.70 eV, against a bar of 0.35 and 1.42 for predicting no change", "least_change_taken_as_resolved": "0.95 eV"}}}, "known_limit": "Where our DFT code holds a lanthanide's 4f shell in the core, it uses pslibrary's PAW files with an added f projector. That projector was set by agreement with VASP, so a repeat in VASP isn't wholly independent. Our DFT code often warns that a k-mesh, which is shifted off Γ, lacks the crystal's symmetry. For 107 bulk crystals with that warning, the HSE06 gaps were within 0.1 eV of VASP's. Its effect on the slabs is untested.", "warnings": ["The 4f electrons of Tb are held in the core, as for a trivalent atom, by pslibrary's PAW files with an added f projector that was set by agreement with VASP.", "Nothing tests how far the two crystals would react in time, or whether this interface could be grown. Other faces, endings or oxygen contents can give very different values."], "caution": "Some of these results are doubtful; see the notes after them.", "substrate": {"formula": "ScN", "space_group": "Fm-3m", "lattice_lengths_A": [4.503, 4.503, 4.503], "face": "(100)", "cells_in_the_ending": 1, "outer_planes_before_relaxing": "ScN, ScN at 2.3 Å", "on_the_relaxed_bare_face": "each element's outermost atom lies at a depth of 0.0 Å for N and 0.0 Å for Sc", "hse06_gap_eV": 0.92, "r2scan_rvv10_gap_without_spin_orbit_coupling_eV": 0.32, "spin_orbit_coupling_included": false, "bare_ionisation_energy_eV": 4.22, "bare_electron_affinity_eV": 3.29}, "film": {"formula": "TbNiSb", "space_group": "F-43m", "lattice_lengths_A": [6.316, 6.316, 6.316], "face": "(100)", "cells_in_the_ending": 2, "outer_planes_before_relaxing": "Ni, Tb₂Sb₂ at 1.6 Å", "on_the_relaxed_bare_face": "each element's outermost atom lies at a depth of 0.0 Å for Ni, 1.0 Å for Sb and 1.1 Å for Tb", "note": "The lattice lengths are the unstrained crystal's, and the bare levels the strained film's.", "hse06_gap_eV": 0.45, "r2scan_rvv10_gap_without_spin_orbit_coupling_eV": 0.43, "spin_orbit_coupling_included": true, "bare_ionisation_energy_eV": 3.92, "bare_electron_affinity_eV": 3.47}, "fit": "2 cells of TbNiSb(100) on 4 of ScN(100), with [001] along [011], in 40.6 Å² and 122 atoms; the film is strained by +0.8% and +0.8% in the plane and −0.2% along its normal", "values": {"valence_offset_eV": 0.59, "conduction_offset_eV": 0.12, "work_of_separation_J_per_m2": 1.31, "shortest_distance_across_A": 1.86, "interface_dipole_eV": 0.29, "alignment": "between types I and II, as the two conduction edges are nearly level"}, "standard_errors": {}, "definitions": {"valence_offset_eV": "The film's valence edge less the substrate's.", "conduction_offset_eV": "The film's conduction edge less the substrate's.", "work_of_separation_J_per_m2": "The energy to part the interface into two relaxed slabs, with the film still strained.", "shortest_distance_across_A": "The shortest distance between an atom of the substrate and one of the film.", "interface_dipole_eV": "How far joining raises the film's levels against the substrate's, from where a common vacuum level puts them."}, "search": ["the learned potential PET-MAD, with D3's dispersion, relaxed 32 placings, and has a work of separation of 1.45 J/m² for this one", "ScN ends, before relaxing and in one cell of its face, in ScN, ScN at 2.3 Å", "TbNiSb(100) is made neutral by a partly filled outer plane, and ends, before relaxing and in 2 cells of its face, in Ni, Tb₂Sb₂ at 1.6 Å", "the potential has no spin, and was given Y in place of Tb"], "other_endings": [], "bonding": "shortest distance across 1.86 Å (Ni–N, the film's atom first); contacts within 1.17 times their covalent radii and 0.7 Å of both atoms' shortest: Ni–N 2.5 per nm² at 1.86 Å, Sb–Sc 4.9 per nm² at 3.29 Å, Tb–Sc 4.9 per nm² at 3.44 Å", "structure": {"cell_A": [[6.369, 0.0, 0.0], [0.0, 6.369, 0.0], [0.0, 0.0, 57.6]], "symbols": "Sc N Sc N Sc N Sc N Sc N Sc N Sc N Sc N Sc N Sc N Sc N Sc N Sc N Sc N Sc N Sc N Sc N Sc N Sc N Sc N Sc N Sc N Sc N Sc N Sc N Sc N Sc N Sc N Sc N Sc N Sc N Sc N Sc N Sc N Sc N Sc N Sc N Sc N Sc N Sc N Ni Tb Sb Tb Sb Ni Ni Tb Sb Tb Sb Ni Ni Tb Sb Tb Sb Ni Ni Tb Sb Tb Sb Ni Ni Tb Sb Tb Sb Ni Ni Tb Sb Tb Sb Ni Ni Tb Sb Tb Sb Ni", "substrate_atoms": 80, "positions_from_the_learned_potential_A": [[1.59, 1.59, 7.14], [0.0, 6.37, 7.11], [0.0, 0.0, 9.31], [1.59, 1.59, 9.3], [1.59, 1.59, 11.53], [0.0, 0.0, 11.53], [0.0, 0.0, 13.78], [1.59, 1.59, 13.78], [1.59, 1.59, 16.04], [0.0, 0.0, 16.04], [0.0, 6.37, 18.29], [1.59, 1.59, 18.29], [1.59, 1.59, 20.54], [0.0, 6.37, 20.54], [6.37, 0.0, 22.74], [1.59, 1.59, 22.75], [1.59, 1.59, 24.98], [6.37, 0.0, 24.98], [0.02, 6.35, 27.09], [1.59, 1.59, 27.15], [1.59, 4.78, 7.14], [0.0, 3.18, 7.11], [0.0, 3.18, 9.31], [1.59, 4.78, 9.3], [1.59, 4.78, 11.53], [6.37, 3.18, 11.53], [0.0, 3.18, 13.78], [1.59, 4.78, 13.78], [1.59, 4.78, 16.04], [0.0, 3.18, 16.04], [0.0, 3.18, 18.29], [1.59, 4.78, 18.29], [1.59, 4.78, 20.54], [0.0, 3.18, 20.54], [6.37, 3.18, 22.76], [1.59, 4.78, 22.76], [1.59, 4.78, 24.96], [6.37, 3.18, 25.0], [0.02, 3.2, 27.25], [1.59, 4.78, 27.18], [4.78, 1.59, 7.14], [3.18, 6.37, 7.11], [3.19, 0.0, 9.31], [4.78, 1.59, 9.3], [4.78, 1.59, 11.53], [3.18, 6.37, 11.53], [3.18, 0.0, 13.78], [4.78, 1.59, 13.78], [4.78, 1.59, 16.04], [3.18, 0.0, 16.04], [3.18, 6.37, 18.29], [4.78, 1.59, 18.29], [4.78, 1.59, 20.54], [3.18, 6.37, 20.54], [3.18, 0.0, 22.76], [4.78, 1.59, 22.76], [4.78, 1.59, 24.98], [3.19, 0.0, 25.0], [3.17, 6.35, 27.25], [4.78, 1.59, 27.22], [4.78, 4.78, 7.14], [3.18, 3.18, 7.11], [3.19, 3.18, 9.31], [4.78, 4.78, 9.3], [4.78, 4.78, 11.53], [3.18, 3.18, 11.53], [3.18, 3.18, 13.78], [4.78, 4.78, 13.78], [4.78, 4.78, 16.04], [3.18, 3.18, 16.04], [3.18, 3.18, 18.29], [4.78, 4.78, 18.29], [4.78, 4.78, 20.54], [3.18, 3.18, 20.54], [3.19, 3.18, 22.74], [4.78, 4.78, 22.75], [4.78, 4.78, 24.98], [3.18, 3.18, 24.98], [3.17, 3.21, 27.08], [4.77, 4.78, 27.15], [1.6, 1.6, 50.49], [3.26, 3.25, 49.35], [0.02, 3.18, 49.4], [6.32, 6.31, 49.35], [3.19, 0.01, 49.4], [1.6, 4.78, 47.79], [4.79, 1.6, 47.79], [3.19, 0.01, 46.23], [0.0, 6.36, 46.23], [0.01, 3.18, 46.23], [3.2, 3.19, 46.23], [1.6, 1.59, 44.67], [4.78, 4.78, 44.67], [3.19, 3.19, 43.1], [0.01, 3.19, 43.1], [0.01, 0.0, 43.1], [3.19, 0.0, 43.1], [1.6, 4.78, 41.52], [4.78, 1.59, 41.52], [3.19, 0.0, 39.95], [0.01, 0.0, 39.95], [0.01, 3.19, 39.95], [3.19, 3.19, 39.95], [1.6, 1.59, 38.37], [4.78, 4.78, 38.37], [3.19, 3.19, 36.79], [0.01, 3.19, 36.79], [0.01, 0.0, 36.79], [3.19, 0.0, 36.79], [1.6, 4.78, 35.22], [4.78, 1.59, 35.22], [3.2, 0.01, 33.67], [0.02, 6.36, 33.65], [6.37, 3.18, 33.67], [3.18, 3.2, 33.65], [1.6, 1.59, 32.09], [4.78, 4.78, 32.09], [3.09, 3.28, 30.51], [6.29, 3.1, 30.55], [0.1, 6.28, 30.51], [3.28, 0.09, 30.55], [4.78, 1.6, 29.08]], "relaxed_positions_A": [[1.59, 1.59, 7.14], [0.0, 6.37, 7.11], [0.0, 0.0, 9.31], [1.59, 1.59, 9.3], [1.59, 1.59, 11.53], [0.0, 0.0, 11.53], [0.0, 0.0, 13.78], [1.59, 1.59, 13.78], [1.59, 1.59, 16.04], [0.0, 0.0, 16.04], [0.0, 6.37, 18.29], [1.59, 1.59, 18.29], [1.59, 1.59, 20.54], [0.0, 6.37, 20.54], [6.37, 0.0, 22.76], [1.59, 1.59, 22.77], [1.59, 1.59, 25.01], [6.37, 0.0, 25.03], [0.03, 6.34, 27.13], [1.59, 1.59, 27.2], [1.59, 4.78, 7.14], [0.0, 3.18, 7.11], [0.0, 3.18, 9.31], [1.59, 4.78, 9.3], [1.59, 4.78, 11.53], [6.37, 3.18, 11.53], [0.0, 3.18, 13.78], [1.59, 4.78, 13.78], [1.59, 4.78, 16.04], [0.0, 3.18, 16.04], [0.0, 3.18, 18.29], [1.59, 4.78, 18.29], [1.59, 4.78, 20.54], [0.0, 3.18, 20.54], [6.37, 3.18, 22.78], [1.59, 4.78, 22.78], [1.59, 4.78, 24.99], [6.37, 3.18, 25.02], [0.01, 3.2, 27.3], [1.59, 4.78, 27.21], [4.78, 1.59, 7.14], [3.18, 6.37, 7.11], [3.19, 0.0, 9.31], [4.78, 1.59, 9.3], [4.78, 1.59, 11.53], [3.18, 6.37, 11.53], [3.18, 0.0, 13.78], [4.78, 1.59, 13.78], [4.78, 1.59, 16.04], [3.18, 0.0, 16.04], [3.18, 6.37, 18.29], [4.78, 1.59, 18.29], [4.78, 1.59, 20.54], [3.18, 6.37, 20.54], [3.19, 0.0, 22.78], [4.78, 1.59, 22.78], [4.78, 1.59, 25.01], [3.19, 0.0, 25.02], [3.17, 6.36, 27.3], [4.78, 1.59, 27.25], [4.78, 4.78, 7.14], [3.18, 3.18, 7.11], [3.19, 3.18, 9.31], [4.78, 4.78, 9.3], [4.78, 4.78, 11.53], [3.18, 3.18, 11.53], [3.18, 3.18, 13.78], [4.78, 4.78, 13.78], [4.78, 4.78, 16.04], [3.18, 3.18, 16.04], [3.18, 3.18, 18.29], [4.78, 4.78, 18.29], [4.78, 4.78, 20.54], [3.18, 3.18, 20.54], [3.19, 3.18, 22.76], [4.78, 4.78, 22.77], [4.78, 4.78, 25.01], [3.18, 3.18, 25.03], [3.16, 3.21, 27.13], [4.78, 4.78, 27.2], [1.6, 1.6, 50.55], [3.26, 3.25, 49.41], [0.02, 3.18, 49.46], [6.32, 6.31, 49.41], [3.19, 0.01, 49.47], [1.6, 4.78, 47.85], [4.78, 1.6, 47.85], [3.19, 0.01, 46.29], [0.0, 6.36, 46.29], [0.01, 3.18, 46.29], [3.2, 3.19, 46.29], [1.6, 1.59, 44.74], [4.78, 4.78, 44.74], [3.19, 3.19, 43.16], [0.01, 3.19, 43.16], [0.01, 0.0, 43.16], [3.19, 0.0, 43.16], [1.6, 4.78, 41.58], [4.78, 1.59, 41.58], [3.19, 0.0, 40.01], [0.01, 0.0, 40.01], [0.01, 3.19, 40.01], [3.19, 3.19, 40.01], [1.6, 1.59, 38.43], [4.78, 4.78, 38.43], [3.19, 3.19, 36.86], [0.01, 3.19, 36.86], [0.01, 0.0, 36.86], [3.19, 0.0, 36.86], [1.6, 4.78, 35.28], [4.78, 1.59, 35.28], [3.2, 0.01, 33.72], [0.01, 6.36, 33.71], [6.37, 3.18, 33.72], [3.18, 3.19, 33.71], [1.6, 1.59, 32.15], [4.78, 4.78, 32.15], [3.11, 3.26, 30.57], [6.32, 3.13, 30.59], [0.08, 6.29, 30.57], [3.25, 0.06, 30.59], [4.78, 1.59, 29.12]], "largest_force_eV_per_A": 0.022}, "notes_on_the_results": {"warnings": ["TbNiSb's bare levels, and so the dipole, are those of its partly filled plane, and may be far from a real surface's. So may the line-up, where the crystals hardly bond."]}, "run_times": ["structure search with the learned potential PET-MAD and D3 (122 atoms): 103 s on 16 vCPUs (Intel Xeon).", "r²SCAN+rVV10 potentials and edges of a bulk crystal in our DFT code, 2 runs (2 to 3 atoms): 3 to 6 s each on 16 vCPUs (AMD EPYC).", "HSE06 band edges of a bulk crystal in our DFT code (2 atoms): 4 s on 16 vCPUs (AMD EPYC).", "HSE06 band edges of a bulk crystal in our DFT code (3 atoms): 18 s on 16 vCPUs (AMD EPYC).", "r²SCAN+rVV10 relaxation of a slab in our DFT code, 3 runs (42 to 122 atoms): 63 to 991 s each on 16 vCPUs (AMD EPYC).", "r²SCAN+rVV10 single point of a slab in our DFT code, 3 runs (42 to 122 atoms): 35 to 201 s each on 16 vCPUs (AMD EPYC)."]}